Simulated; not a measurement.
{"property": "cleavage with guests", "host": "Al", "host_structure": "fcc", "plane": "(1 1 1)", "guest": "Mg on Al sites", "coverage": "3.63 per nm², which is 1 in 4 of the plane's own cells", "series": ["The cleavage of fcc Al on (1 1 1), with guests on Al sites, 1 in 4 cells", "The cleavage of fcc Al on (1 1 1), with Mg on Al sites"], "definition": "The guests lie in an ordered sheet at the cut. The work of separation is the energy to part the crystal at a cut, per unit area, and so is the sum of the two new faces' energies. The rigid one moves the two sides apart with no atom relaxed, and the traction is its slope with the opening. The relaxed work's change for each guest is the guest's energy on the new face less that in the crystal, which is the segregation energy in Rice and Wang's theory of embrittlement. A negative one weakens the crystal. The number of guests is fixed, as in a fast fracture, and every cell is neutral. The relaxed work takes them from their lowest form in the crystal to their lowest on a face, and the rigid one parts the crystal as it has relaxed around them. The rigid values are those of one cut. The cut one layer further along, or one that leaves the guests on the other half, can be weaker. Other defects of the same atoms in the crystal, such as an interstitial guest beside a vacancy, weren't searched, and may be lower. The z axis is the plane's normal, so a slab's upper face is (1 1 1).", "method": "r²SCAN in VASP 6.6.1 (a patched build), on 28 sites that are 16.1 Å thick, in a cell of 5.64 × 5.64 Å at 60°, with about 12.5 Å of vacuum once they're apart. The learned potential PET-MAD ranked the plane's cuts, of which r²SCAN's lowest was taken, and searched the clean faces for a reconstruction in this cell. It then relaxed the guest from the faces' outermost Al sites, and from each sort of Al site in the crystal, in 22 relaxations. r²SCAN relaxed the lowest forms, and every value and structure here is DFT's. In the crystal the plane's lattice and the cell's lean were held, and its height relaxed on the coarser mesh, so the traction at no opening isn't quite zero. The guest was given no moment of its own in its relaxations. Proposed forms in which a layer peels off, or a whole dense plane of a clean face slides onto other sites, were left out, since in a metastable crystal they begin another phase. The slab's middle, with 4 of its atoms, was held as in the crystal. The rest was relaxed on 48 k-points, and the energy is on 121 k-points, with Methfessel–Paxton smearing of 0.4 eV and, where its faces differ, a dipole correction. A relaxation had that only if the slab has a gap and its two vacuum levels differ by over 1 eV. The closed cell has the same points in the plane, and its cut was opened by lengthening its third vector, with fewer points along that as it opens, which can move the curve's tail by up to 3% of the work. All values are from plane waves to 600 eV and the PAW datasets Al and Mg. Stresses were corrected for the basis's Pulay stress. The clean cells were run without spin. PBEsol, RPBE and r²SCAN+rVV10 repeated the key energies, and the traction at r²SCAN's peak, as single points on its structures, strained to their own lattices, but for r²SCAN+rVV10, which is on r²SCAN's. The other functionals had the starting moments of r²SCAN's magnetic states, and tried no others. Bader's charges are from critic2. Neighbours are listed out to 3.44 Å, or to 1.22 times the nearest one's distance if that is more, and gaps are those on the k-mesh. There is no spin–orbit coupling, zero-point motion or temperature.", "known_errors": "On the cases calculated so far, the main method missed its check against published measurements, most of them taken from abstracts or at second hand: against solutes' measured enthalpies of segregation to elements' surfaces, the sign was right in 63 of 69. The size was off by 85% (0.33 eV) at the median of 30, and typically 1.7 times the measured one, and the order was right in 87% of the pairs whose measurements differ by over 30%. In a few tests, a finer k-mesh, a thicker slab or single points in a second code, our DFT code, moved a guest's change in the relaxed work by about 0.01 eV, or under 1% of its cell's work. A harder search of 9 random cases moved none by over 0.01 eV. Those forms are included, but a face, or a guest on a site, may have a lower one too. The changes in the rigid work and the traction depend far more on the guest's form, and on how it lies to the cut: with N in AlN, two equally low forms give the first as 0.0 and −1.0 eV. ", "change_in_the_relaxed_work_eV_per_guest": {"r2SCAN": -0.31, "PBEsol": -0.31, "RPBE": -0.28, "r2SCAN+rVV10": -0.33}, "agreement_on_that_change": "The methods agree on the sign. They span 0.05 eV, or 16% of their mean size.", "change_in_the_relaxed_work_percent": {"r2SCAN": -9.7, "PBEsol": -9.0, "RPBE": -10.5, "r2SCAN+rVV10": -8.7}, "change_in_the_rigid_work_eV_per_guest": {"r2SCAN": -0.24, "PBEsol": -0.23, "RPBE": -0.21, "r2SCAN+rVV10": -0.25}, "change_in_the_peak_traction_percent": {"r2SCAN": -8.7, "PBEsol": -6.4, "RPBE": -7.8, "r2SCAN+rVV10": -8.2}, "agreement_on_the_traction's_change": "The methods agree on the sign. They span 2.3 percentage points, or 30% of their mean size.", "relaxed_work_of_separation_J_per_m2": {"with_guests": {"r2SCAN": 1.707, "PBEsol": 1.779, "RPBE": 1.355, "r2SCAN+rVV10": 2.01}, "clean": {"r2SCAN": 1.89, "PBEsol": 1.954, "RPBE": 1.514, "r2SCAN+rVV10": 2.2}}, "peak_traction_GPa": {"with_guests": {"r2SCAN": 12.4, "PBEsol": 11.4, "RPBE": 9.97, "r2SCAN+rVV10": 12.8}, "clean": {"r2SCAN": 13.6, "PBEsol": 12.1, "RPBE": 10.8, "r2SCAN+rVV10": 14.0}}, "cut": {"bonds_broken_in_the_cell": "12 Al–Al of 2.82 Å", "outermost_atoms": "4 Al on both faces", "gap_between_its_atomic_planes_ang": 2.3}, "perfect_crystal_r2SCAN": {"space_group": "Fm-3m (225)", "conventional_cell_to_which_the_indices_refer": {"a_ang": 3.988}, "atoms": [{"element": "Al", "neighbours_ang": "12 Al at 2.820", "bader_charge_e": 0.0}]}, "guest_in_the_crystal_r2SCAN": {"distance_from_the_cut's_middle_ang": 1.18, "neighbours_ang": "6 Al at 2.820, 6 Al at 2.871", "bader_charge_e": 1.5, "expansion_along_the_normal_ang": 0.11, "starts_on_the_coarser_mesh": [{"start": "one of the search's", "ended": "as the one given"}], "structure": {"cell_ang": [[5.64, 0.0, 0.0], [2.82, 4.884, 0.0], [-2.82, -1.628, 16.226]], "atoms_ang": ["Al 1.410 0.814 1.170", "Al 2.818 1.627 3.498", "Al 4.230 2.442 5.805", "Al 5.641 3.257 8.105", "Al 7.050 4.070 10.408", "Al 8.451 4.879 12.709", "Al 2.811 3.262 1.199", "Al 4.230 4.073 3.498", "Al 5.641 4.884 5.803", "Al 7.050 5.697 8.105", "Al 8.458 6.514 10.410", "Al 9.870 7.337 12.709", "Al 11.280 8.141 15.067", "Al 4.230 0.804 1.199", "Al 5.642 1.627 3.498", "Al 7.050 2.443 5.803", "Al 8.459 3.257 8.105", "Al 9.870 4.068 10.410", "Al 11.289 4.879 12.709", "Al 12.690 5.699 15.067", "Al 5.649 3.262 1.199", "Al 7.050 4.070 3.500", "Al 8.459 4.884 5.803", "Al 9.870 5.699 8.103", "Al 11.282 6.514 10.410", "Al 12.690 7.327 12.738", "Al 14.100 8.141 15.067", "Mg 9.870 5.699 15.067"]}}, "guest_on_a_face_r2SCAN": {"face": "upper", "height_over_the_host's_outermost_atom_ang": 0.33, "neighbours_ang": "6 Al at 2.839, 3 Al at 3.094", "bader_charge_e": 1.44, "work_function_eV": {"upper_face": 3.81, "lower_face": 4.08}, "starts_on_the_coarser_mesh": [{"start": "one of the search's", "ended": "as the one given"}], "structure": {"cell_ang": [[5.64, 0.0, 0.0], [2.82, 4.884, 0.0], [0.0, 0.0, 26.3]], "atoms_ang": ["Al 1.408 0.814 6.208", "Al 2.818 1.629 8.530", "Al 4.228 2.442 10.841", "Al 5.638 3.257 13.158", "Al 7.048 4.071 15.504", "Al 8.468 4.890 17.789", "Al 2.818 3.256 6.194", "Al 4.228 4.070 8.530", "Al 5.636 4.885 10.840", "Al 7.048 5.699 13.158", "Al 8.460 6.511 15.480", "Al 9.868 7.316 17.789", "Al 11.285 8.137 20.097", "Al 4.228 0.815 6.194", "Al 5.637 1.629 8.530", "Al 7.048 2.441 10.840", "Al 8.458 3.257 13.158", "Al 9.868 4.074 15.480", "Al 11.268 4.890 17.789", "Al 12.688 5.707 20.097", "Al 5.637 3.256 6.194", "Al 7.048 4.071 8.527", "Al 8.459 4.885 10.840", "Al 9.868 5.699 13.158", "Al 11.275 6.511 15.480", "Al 12.688 7.327 17.780", "Al 14.090 8.137 20.097", "Mg 9.868 5.699 20.427"]}}, "clean_slab_r2SCAN": {"work_function_eV": 4.08, "largest_move_from_the_crystal's_sites_ang": 0.04}, "rigid_opening_with_guests_r2SCAN": {"columns": ["opening_ang", "energy_J_per_m2", "traction_GPa"], "rows": ["0 | 0.0 | -0.12", "0.25 | 0.147 | 10.0", "0.45 | 0.378 | 12.4", "0.49 | 0.428 | 12.4", "0.65 | 0.624 | 11.8", "0.9 | 0.893 | 9.59", "1.4 | 1.27 | 5.51", "2.2 | 1.562 | 2.31", "apart | 1.755 | –"]}, "rigid_opening_clean_r2SCAN": {"columns": ["opening_ang", "energy_J_per_m2", "traction_GPa"], "rows": ["0 | 0.0 | 0.33", "0.25 | 0.172 | 11.3", "0.45 | 0.427 | 13.6", "0.65 | 0.695 | 12.9", "0.9 | 0.986 | 10.3", "1.4 | 1.387 | 5.84", "2.2 | 1.692 | 2.41", "apart | 1.893 | –"]}, "run_times": ["r²SCAN relaxation of the crystal, in VASP (1 atoms): 97 s on 16 vCPUs (AMD EPYC).", "a search of cuts and their faces on the learned potential PET-MAD (7 atoms): 77 s on 16 vCPUs (AMD EPYC).", "r²SCAN relaxation of a slab, in VASP (7 atoms): 46 s on 16 vCPUs (AMD EPYC).", "r²SCAN relaxation of a slab, from a shake, in VASP (7 atoms): 198 s on 16 vCPUs (AMD EPYC).", "a search of faces in a wider cell on the learned potential PET-MAD (28 atoms): 206 s on 16 vCPUs (AMD EPYC).", "r²SCAN relaxation of a slab, in VASP, 2 runs (28 atoms): 111 to 254 s each on 32 vCPUs (AMD EPYC, Intel Xeon).", "r²SCAN relaxation of a slab, from a shake, in VASP (28 atoms): 769 s on 32 vCPUs (AMD EPYC).", "a search of a guest's sites on the learned potential PET-MAD (28 atoms): 99 s on 16 vCPUs (AMD EPYC).", "r²SCAN single point of the closed cell, in VASP, 3 runs (28 atoms): 97 to 218 s each on 32 vCPUs (AMD EPYC, Intel Xeon).", "r²SCAN single point of a slab, in VASP, 4 runs (28 atoms): 156 to 360 s each on 32 vCPUs (AMD EPYC).", "r²SCAN single point of a partly opened cut, in VASP, 13 runs (28 atoms): 158 to 414 s each on 32 vCPUs (AMD EPYC, Intel Xeon).", "PBEsol relaxation of the crystal, in VASP (1 atoms): 20 s on 16 vCPUs (AMD EPYC).", "PBEsol single point of the closed cell, in VASP, 2 runs (28 atoms): 109 to 165 s each on 32 vCPUs (AMD EPYC).", "PBEsol single point of a slab, in VASP, 4 runs (28 atoms): 73 to 158 s each on 32 vCPUs (AMD EPYC, Intel Xeon).", "PBEsol single point of a partly opened cut, in VASP, 2 runs (28 atoms): 96 to 100 s each on 32 vCPUs (AMD EPYC).", "RPBE relaxation of the crystal, in VASP (1 atoms): 23 s on 16 vCPUs (AMD EPYC).", "RPBE single point of the closed cell, in VASP, 2 runs (28 atoms): 101 s each on 32 vCPUs (AMD EPYC).", "RPBE single point of a slab, in VASP, 4 runs (28 atoms): 60 to 105 s each on 32 vCPUs (AMD EPYC).", "RPBE single point of a partly opened cut, in VASP, 2 runs (28 atoms): 100 to 137 s each on 32 vCPUs (AMD EPYC).", "r²SCAN+rVV10 single point of the closed cell, in VASP, 2 runs (28 atoms): 144 to 164 s each on 32 vCPUs (AMD EPYC, Intel Xeon).", "r²SCAN+rVV10 single point of a slab, in VASP, 4 runs (28 atoms): 183 to 283 s each on 32 vCPUs (AMD EPYC, Intel Xeon).", "r²SCAN+rVV10 single point of a partly opened cut, in VASP, 2 runs (28 atoms): 382 to 460 s each on 32 vCPUs (AMD EPYC).", "r²SCAN relaxation of the crystal with its guest, in VASP (28 atoms): 186 s on 32 vCPUs (AMD EPYC)."]}